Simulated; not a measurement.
{"property": "binding of a point defect to a dislocation", "host": "Nb", "host_structure": "bcc", "dislocation": "1/2⟨111⟩ 71° mixed dislocation", "burgers_vector": "1/2⟨111⟩, 2.83 Å long", "line": "⟨111⟩", "glide_plane": "{110}", "defect": "Fe in place of Nb", "series": ["Substitutes for Nb, and its vacancy, at the 1/2⟨111⟩ 71° mixed dislocation in Nb, by defect", "Fe in place of Nb at the dislocations of Nb, by dislocation", "Substitutional Fe at the 1/2⟨111⟩ 71° mixed dislocation in bcc elements, by host"], "definition": "The defect's energy in the perfect crystal less that at its best place found at the core, each over the same cell without it, so that a positive value means attraction. The defect is defined by the atoms added and removed, and may take any shape.", "cell": "A periodic cell of 414 atoms, 8.5 Å long along the line, has two straight dislocations of opposite sign. Each lies 19 Å from the nearest other, and the cell was strained to cancel its mean normal stresses across the line, which leaves shear stresses of up to 0.2 GPa. One dislocation takes the defect.", "method": "Plane-wave PAW DFT in our DFT code, at 0 K, with no vibrations or spin–orbit coupling. Every run has a cutoff of 330 eV (the middle of its fade, and below the program's default for many elements) and Gaussian smearing of 0.25 eV. PBEsol relaxed the structures, at its own lattice. The values in r²SCAN and RPBE are single points on those, scaled to each one's own volume. Each supercell's energy follows our DFT code's search for lower electronic states, magnetic ones included. The reference is a perfect supercell of 216 atoms with the same length along the line. Forces are under 0.02 eV/Å, with the atoms over 11 Å across the line from the defect held, on a 1×1×2 k-mesh that is shifted by a quarter step. Half-shifted meshes of 2×2×7 and 3×3×7 in the two cells, run from the same moments with no new search, change PBEsol's binding by +0.05 eV, which is added to each method's value. They also decide between places within 0.08 eV.", "search": "At the core the learned potential PET-OMat made 32 relaxations, from unlike sites and from random leaps. DFT relaxed 4 structures: the lowest of those and some sites picked for their strain or bonding. The perfect crystal was searched likewise, with 1 in DFT.", "known_errors": "This kind of calculation narrowly missed its check against measurements. r²SCAN gave 9 of 13 bindings within a factor of 1.5 (median error 18%), while H in Al, N in Fe, O in Ta and Ag in Al were 36 to 70% too weak. Differences between like cases had 13 of 16 signs right, but a median error of 53%, where 50% was allowed. That covers only the hosts Al, Fe, Ni, Cu, Ag, Ta and W. In a test with embedded-atom potentials, this cell bound a vacancy 14% more strongly in W and 15% more strongly in Fe than a cell over twice as wide. In 5 DFT repeats, a line at least half as long again changed the binding by 0.015 eV (3%) on average. In 11 random cases, a search twice as wide and from another seed changed none by over 0.03 eV (3%). On nine bindings in Al, Cu, Mo and W, eight of them in smaller cells, r²SCAN in VASP differed by 0.012 eV (2%) on average, and by at most 0.035 eV (9%). On 27 in Al, Nb and Ta it differed by 0.029 eV (4%) on average, and most for Fe, whose moments differed too: by 0.12 eV (14%) in Ta, and by 0.23 eV in Nb, where our DFT code found no binding. In 58 tests of r²SCAN, PBEsol and RPBE on small cells, these settings gave forces within 0.5% of those at 600 eV with the default cores.", "binding_energy_eV": {"PBEsol": 0.72, "r²SCAN": 0.57, "RPBE": 0.67}, "agreement": "All find attraction. They span 0.15 eV, or 23% of their mean size.", "by_place": {"about": "PBEsol's binding at each unlike place that it relaxed, on the relaxations' mesh, plus the finer meshes' change of the best place's binding. So the other rows can be 0.1 eV off.", "columns": ["x from the core's middle (Å)", "y", "the clean site's volume (% over the crystal's)", "nearest atoms", "binding (eV)"], "rows": [[1.3, -0.9, -4.1, "7 Nb at 2.40–2.85 Å", 0.72], [-3.8, -0.8, -0.9, "7 Nb at 2.42–2.80 Å", 0.31], [14.1, 0.1, -0.1, "14 Nb at 2.74–3.26 Å", -0.02, "between the dislocations"], [1.7, 2.0, 10.0, "9 Nb at 2.55–3.12 Å", -0.57]]}, "structures_in_PBEsol": {"about": "Of the main states. Atoms are given in Å from the guest, with z along the line, and at the core y normal to {110}. The crystal's nearest neighbours are 2.83 Å apart. A Löwdin charge depends on its basis, and suits only a comparison of the two places.", "clean_core": {"atoms_unlike_the_crystal's_by_common_neighbour_analysis_in_2.83_ang_of_line": {"other": 4}}, "at_the_core": {"ang_from_the_core's_middle": 1.6, "side": "the extra half-plane's (compressed)", "clean_site's_Voronoi_volume_percent_over_the_crystal's": -4.1, "nearest_atoms": "7 Nb at 2.40–2.85 Å", "ang_off_its_site": 0.23, "host_atoms_that_moved_over_0.3_bonds": 0, "Lowdin_charge_e": 0.35, "moment_added_to_the_cell_muB": 0.0, "atoms": ["Fe 0.00 0.00 0.00", "Nb -2.23 0.31 -0.83", "Nb 2.22 0.46 0.80", "Nb 1.28 -2.03 -0.96", "Nb -1.22 -2.13 0.96", "Nb -0.04 0.15 -2.75", "Nb -0.03 0.15 2.79", "Nb 0.19 2.58 -1.21", "Nb 0.14 2.60 1.51", "Nb -2.36 0.27 1.88", "Nb 2.34 0.47 -1.96", "Nb 1.32 -2.10 1.85", "Nb -1.27 -2.18 -1.85", "Nb -2.89 2.77 0.33", "Nb 3.81 -1.83 -0.11"]}, "in_the_perfect_crystal": {"nearest_atoms": "14 Nb at 2.74–3.25 Å", "ang_off_its_site": 0.0, "host_atoms_that_moved_over_0.3_bonds": 0, "Lowdin_charge_e": 0.34, "moment_added_to_the_cell_muB": 0.0, "atoms": ["Fe 0.00 0.00 0.00", "Nb -1.29 -2.24 0.92", "Nb 1.29 2.24 -0.92", "Nb -2.59 0.00 -0.92", "Nb 1.30 -2.24 -0.92", "Nb -1.29 2.24 0.92", "Nb 2.59 0.00 0.92", "Nb 0.00 0.00 2.76", "Nb 0.00 0.00 -2.76", "Nb -1.32 -2.29 -1.88", "Nb 1.32 2.29 1.88", "Nb 1.33 -2.29 1.88", "Nb -2.65 0.00 1.88", "Nb -1.32 2.30 -1.88", "Nb 2.65 0.00 -1.89"]}}, "run_times": ["PBEsol relaxation of the host alone in the dipole's cell, with a search for lower electronic states, in our DFT code (414 atoms): 89 s on one H100.", "a search of a defect's sites and shapes, with the learned potential PET-OMat, 2 runs (216 to 414 atoms): 73 to 80 s each on 16 vCPUs (AMD EPYC, AMD EPYC 9755).", "PBEsol relaxation of the defect in the dipole's cell, with a search for lower electronic states, in our DFT code, 4 runs (414 atoms): 84 to 119 s each on one H100.", "PBEsol single point of the host alone in the dipole's cell, on a finer mesh, in our DFT code (414 atoms): 35 s on one H100.", "PBEsol single point of the defect in the dipole's cell, on a finer mesh, in our DFT code (414 atoms): 33 s on one H100.", "r²SCAN single point of the defect in the dipole's cell, with a search for lower electronic states, in our DFT code (414 atoms): 76 s on one H100.", "r²SCAN single point of the host alone in the dipole's cell, with a search for lower electronic states, in our DFT code (414 atoms): 125 s on one H100.", "RPBE single point of the defect in the dipole's cell, with a search for lower electronic states, in our DFT code (414 atoms): 73 s on one H100.", "RPBE single point of the host alone in the dipole's cell, with a search for lower electronic states, in our DFT code (414 atoms): 71 s on one H100.", "PBEsol relaxation of the host alone in the perfect supercell, with a search for lower electronic states, in our DFT code (216 atoms): 707 s on 16 vCPUs (AMD EPYC).", "PBEsol relaxation of the defect in the perfect supercell, with a search for lower electronic states, in our DFT code (216 atoms): 28 s on one H100.", "PBEsol single point of the host alone in the perfect supercell, on a finer mesh, in our DFT code (216 atoms): 22 s on one H200.", "PBEsol single point of the defect in the perfect supercell, on a finer mesh, in our DFT code (216 atoms): 22 s on one H100.", "r²SCAN single point of the defect in the perfect supercell, with a search for lower electronic states, in our DFT code (216 atoms): 26 s on one H100.", "r²SCAN single point of the host alone in the perfect supercell, with a search for lower electronic states, in our DFT code (216 atoms): 1,597 s on 16 vCPUs (AMD EPYC).", "RPBE single point of the defect in the perfect supercell, with a search for lower electronic states, in our DFT code (216 atoms): 29 s on one H100.", "RPBE single point of the host alone in the perfect supercell, with a search for lower electronic states, in our DFT code (216 atoms): 891 s on 16 vCPUs (AMD EPYC)."]}